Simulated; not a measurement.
{"property": "how strain changes a point defect's energies", "host": "3C-SiC", "formula": "SiC", "defect": "F on a site of C", "symbol": "F_C", "method": "Plane-wave PAW DFT, in a supercell of 256 sites with one k-point away from Γ, Gaussian smearing of 0.01 eV and no symmetry, at 0 K and without vibrations, dispersion or spin–orbit coupling. Each charge starts from its own lowest site, structure and spin, which a search of many sites, rebonded shapes and random moves had found in r²SCAN and HSE06, without strain. HSE06 relaxed the atoms to 0.005 eV/Å without strain, and to 0.01 at each strain of the series. DD-r²SCAN and r²SCAN each moved the atoms again, without strain. Each method has its own lattice and elastic constants, and its cutoff's middle is 510 eV in HSE06, 570 eV in DD-r²SCAN and 570 eV in r²SCAN. DD-r²SCAN is a dielectric-dependent global hybrid on r²SCAN, whose 15.3% of exact exchange is the inverse of r²SCAN's optical permittivity. G₀W₀ gives only the slope of the host's gap, on r²SCAN's orbitals and lattice and among 6×6×6 k-points. Each relaxed cell was searched for lower electronic states, with an open shell's net spin held. A strained one starts from the unstrained structure and magnetic order, so another form may come lower under strain. Dipoles come from the stress less the perfect supercell's, averaged over the defect's own symmetry. Charged formation energies have Kumagai and Oba's correction, with r²SCAN's static permittivity and its slope in the strain. Their dipoles take the band edge's own slope, in place of the program's estimated offset.", "known_error": "Against measurements, and as a share of their mean size, HSE06 missed the volumes of 12 dopants in Si, Ge, GaAs and diamond by 20% on average, the pressure shifts of 16 levels in Si, Ge, GaAs and InP by 19%, and the traceless dipoles of 6 defects in Si and diamond by 26%, with every clear sign right. Most of those levels' shifts are largely the band's own. No other host was checked, and so no oxide or nitride.", "definitions": "Strain and stress are positive in tension. The conventional cell's a lies along x and its b in the plane of x and y, and tensors are listed as xx, yy, zz, yz, xz and xy. The elastic dipole is minus the formation energy's slope in the strain, with the atoms' chemical potentials fixed. The relaxation volume is that energy's slope in the pressure, where 1 Å³ is 6.24 meV/GPa. It's the crystal's change of volume at a fixed number of sites. An atom's listed neighbours are only its nearest, and may leave out bonds that are over about a tenth longer. A charged defect's values depend on where its electrons go, and have the Fermi level tied to the valence band's top unless they name the conduction band. Where a strain splits either edge, dipoles and slopes take its mean, while the series takes the highest valence state and the lowest conduction one. Under biaxial strain the crystal is a film on the named plane with a free face, and under uniaxial stress a bar along the named direction with free sides, both by linear elasticity. Slopes are for the printed orientation under each equivalent plane or direction. The series takes at each sign the one that lowers the energy most, as if the defect could turn. Each charge is oriented and turned by itself, so the difference of two charges' printed slopes needn't be a level's.", "notes": ["At a biaxial strain of -2% in HSE06, the charge +2 may have changed its form, as an atom moved 0.40 Å.", "At a biaxial strain of -1% in HSE06, the charge +2 may have changed its form, as an atom moved 0.36 Å.", "At a uniaxial strain of -1% in HSE06, the charge +2 may have changed its form, as an atom moved 0.33 Å."], "host_crystal": {"space_group": "F-43m", "a_b_c_Å": {"HSE06": [4.349, 4.349, 4.349], "DD-r²SCAN": [4.344, 4.344, 4.344], "r²SCAN": [4.357, 4.357, 4.357]}, "volume_per_atom_Å3": {"HSE06": 10.28, "DD-r²SCAN": 10.25, "r²SCAN": 10.34}, "bulk_modulus_GPa": {"HSE06": 232, "DD-r²SCAN": 235, "r²SCAN": 226}, "elastic_constants_in_HSE06_GPa": {"C11": 416, "C12": 140, "C44": 259}, "band_gap_eV": {"HSE06": 2.22, "DD-r²SCAN": 2.6, "r²SCAN": 1.72}, "gap_under_pressure_meV_per_GPa": {"HSE06": -2.6, "DD-r²SCAN": -1.9, "r²SCAN": -2.8, "G₀W₀": -0.7}, "dipole_to_add_per_unit_charge_for_the_conduction_band_in_HSE06_eV": [-0.6, -0.6, -0.6, 0.0, 0.0, 0.0]}, "states": [{"charge": 3, "net_spin_μB": 0, "structure_in_HSE06": {"point_group_within_0.04_Å": "3m", "in_words": "One F has 1 Si at 1.88 Å, and lies 0.21 Å from a site of C, which in the perfect crystal has 4 neighbours at a mean 1.88 Å. The host's other largest moves are Si by 0.35 Å, Si by 0.35 Å and Si by 0.35 Å.", "nearest_atoms_Å": ["F 0.00 0.00 0.00", "Si 1.09 1.09 -1.09", "Si 1.17 -1.40 1.40", "Si -1.40 -1.40 -1.17", "Si -1.40 1.17 1.40"]}, "Bader_charges_and_volumes_in_HSE06": "F -0.93 e and 11.7 Å³; the perfect host's C -2.86 e and 16.3 Å³; the perfect host's Si +2.86 e and 4.3 Å³", "elastic_dipole_eV": {"HSE06": [6.6, 6.6, 6.6, 1.0, 1.0, -1.0], "DD-r²SCAN": [6.5, 6.5, 6.5, 1.0, 1.0, -1.0], "r²SCAN": [7.0, 7.0, 7.0, 0.9, 0.9, -0.9]}, "relaxation_volume_Å3": {"HSE06": 4.5, "DD-r²SCAN": 4.4, "r²SCAN": 4.9}, "relaxation_volume_with_the_Fermi_level_at_the_conduction_band_Å3": {"HSE06": 3.3, "DD-r²SCAN": 3.5, "r²SCAN": 3.6}, "slopes_of_the_formation_energy": {"meV_per_%_of_biaxial_strain": {"(0 0 1), (0 1 0), (1 0 0)": {"HSE06": -87, "DD-r²SCAN": -88, "r²SCAN": -95}}, "meV_per_%_of_strain_under_uniaxial_stress": {"[1 1 0], [1 0 -1], [0 1 -1]": {"HSE06": -37, "DD-r²SCAN": -37, "r²SCAN": -41}, "[1 -1 0], [0 1 1], [1 0 1]": {"HSE06": -55, "DD-r²SCAN": -56, "r²SCAN": -59}}}}, {"charge": 2, "net_spin_μB": 1, "structure_in_HSE06": {"point_group_within_0.04_Å": "3m", "in_words": "One F has 1 Si at 1.79 Å, and lies 0.31 Å from a site of C, which in the perfect crystal has 4 neighbours at a mean 1.88 Å. The host's other largest moves are Si by 0.33 Å, Si by 0.33 Å and Si by 0.33 Å. The largest moments, in μB, are 0.11 on Si, 0.11 on Si and 0.11 on Si.", "nearest_atoms_Å": ["F 0.00 0.00 0.00", "Si 1.03 1.03 -1.03", "Si 1.10 -1.45 1.46", "Si -1.46 1.10 1.46", "Si -1.46 -1.45 -1.10"]}, "Bader_charges_and_volumes_in_HSE06": "F -0.97 e and 11.5 Å³", "elastic_dipole_eV": {"HSE06": [7.2, 7.2, 7.2, 0.1, 0.1, -0.1], "DD-r²SCAN": [7.4, 7.4, 7.4, -0.1, -0.1, 0.1], "r²SCAN": [7.7, 7.7, 7.7, 0.1, 0.1, -0.1]}, "relaxation_volume_Å3": {"HSE06": 4.9, "DD-r²SCAN": 5.1, "r²SCAN": 5.4}, "relaxation_volume_with_the_Fermi_level_at_the_conduction_band_Å3": {"HSE06": 4.1, "DD-r²SCAN": 4.5, "r²SCAN": 4.5}, "slopes_of_the_formation_energy": {"meV_per_%_of_biaxial_strain": {"(0 0 1), (0 1 0), (1 0 0)": {"HSE06": -95, "DD-r²SCAN": -100, "r²SCAN": -104}}, "meV_per_%_of_strain_under_uniaxial_stress": {"[1 1 0], [1 0 -1], [0 1 -1]": {"HSE06": -49, "DD-r²SCAN": -54, "r²SCAN": -54}, "[1 -1 0], [0 1 1], [1 0 1]": {"HSE06": -51, "DD-r²SCAN": -52, "r²SCAN": -56}}}}, {"charge": 1, "net_spin_μB": 0, "structure_in_HSE06": {"point_group_within_0.04_Å": "mm2", "in_words": "One F lies between the sites, with 2 Si at 1.78 Å. A site of C, which in the perfect crystal has 4 neighbours at a mean 1.88 Å, is empty, with 2 Si at 1.92 Å and 2 Si at 2.16 Å from its middle.", "nearest_atoms_Å": ["F 0.43 0.00 0.00", "Si 0.89 -1.22 1.22", "Si 0.89 1.21 -1.22", "Si -1.69 1.03 1.03", "Si -1.69 -1.03 -1.03"]}, "Bader_charges_and_volumes_in_HSE06": "F -1.01 e and 10.0 Å³", "elastic_dipole_eV": {"HSE06": [16.8, 0.8, 0.8, -5.5, 0.0, 0.0], "DD-r²SCAN": [17.5, 0.7, 0.7, -5.6, 0.0, 0.0], "r²SCAN": [17.0, 1.5, 1.5, -5.1, 0.0, 0.0]}, "relaxation_volume_Å3": {"HSE06": 4.3, "DD-r²SCAN": 4.3, "r²SCAN": 4.7}, "relaxation_volume_with_the_Fermi_level_at_the_conduction_band_Å3": {"HSE06": 3.8, "DD-r²SCAN": 4.0, "r²SCAN": 4.3}, "slopes_of_the_formation_energy": {"meV_per_%_of_biaxial_strain": {"(0 0 1), (0 1 0)": {"HSE06": -171, "DD-r²SCAN": -177, "r²SCAN": -176}, "(1 0 0)": {"HSE06": 97, "DD-r²SCAN": 101, "r²SCAN": 81}}, "meV_per_%_of_strain_under_uniaxial_stress": {"[1 1 0], [1 -1 0], [1 0 -1], [1 0 1]": {"HSE06": -90, "DD-r²SCAN": -94, "r²SCAN": -93}, "[0 1 1]": {"HSE06": 103, "DD-r²SCAN": 106, "r²SCAN": 91}, "[0 1 -1]": {"HSE06": -1, "DD-r²SCAN": 1, "r²SCAN": -5}}}}], "levels": [{"transition": "(+3/+2)", "above_the_valence_band_eV": {"HSE06": 1.1, "DD-r²SCAN": 1.28, "r²SCAN": 0.67}, "growth_of_its_distance_from_the_valence_band_meV_per_GPa": {"HSE06": 3, "DD-r²SCAN": 4, "r²SCAN": 3}, "growth_of_its_distance_from_the_conduction_band_meV_per_GPa": {"HSE06": -5, "DD-r²SCAN": -6, "r²SCAN": -6}}, {"transition": "(+2/+1)", "above_the_valence_band_eV": {"HSE06": 1.2, "DD-r²SCAN": 1.28, "r²SCAN": 0.84}, "growth_of_its_distance_from_the_valence_band_meV_per_GPa": {"HSE06": -4, "DD-r²SCAN": -5, "r²SCAN": -4}, "growth_of_its_distance_from_the_conduction_band_meV_per_GPa": {"HSE06": 2, "DD-r²SCAN": 3, "r²SCAN": 2}}], "agreement_of_the_methods": "Each of the defect's volumes and slopes has 3 methods. Of the 18 that aren't close to zero, they agree on every sign, and their range is a median 9% of the largest size. They agree on the order of the charges' volumes.", "series_in_HSE06": {"hydrostatic_pressure": {"volume_change_%": [-1.5, 0.0, 1.5], "pressure_GPa": [3.59, 0.0, -3.37], "band_gap_eV": [2.214, 2.224, 2.232], "charge_+3": {"change_in_formation_energy_meV": [100, 0, -105], "the_same_at_the_conduction_band_meV": [71, 0, -80], "mean_distance_from_F_to_its_1_nearest_Si_Å": [1.919, 1.883, 1.855]}, "charge_+2": {"change_in_formation_energy_meV": [108, 0, -112], "the_same_at_the_conduction_band_meV": [88, 0, -95], "mean_distance_from_F_to_its_1_nearest_Si_Å": [1.805, 1.79, 1.777]}, "charge_+1": {"change_in_formation_energy_meV": [92, 0, -94], "the_same_at_the_conduction_band_meV": [82, 0, -86], "mean_distance_from_F_to_its_2_nearest_Si_Å": [1.772, 1.78, 1.787]}, "(+3/+2)_above_the_valence_band_eV": [1.11, 1.102, 1.095], "(+2/+1)_above_the_valence_band_eV": [1.187, 1.203, 1.221]}, "biaxial_strain_on_(0 0 1)_unless_another_is_named": {"strain_%": [-2.0, -1.0, 0.0, 1.0, 2.0], "stress_GPa": [-9.89, -4.78, 0.0, 4.47, 8.65], "volume_change_per_unit_strain": 1.33, "band_gap_eV": [2.02, 2.123, 2.224, 2.052, 1.89], "rise_of_the_valence_top_beyond_its_mean_slope_meV": [89, 42, 0, 77, 153], "what_spin–orbit_coupling_would_add_to_that_rise_meV": [0, 0, 0, -4, -4], "charge_+3": {"change_in_formation_energy_meV": [390, 202, 0, 128, 225], "the_same_at_the_conduction_band_meV": [-220, -100, 0, -386, -775], "mean_distance_from_F_to_its_1_nearest_Si_Å": [1.994, 1.915, 1.883, 1.857, 1.834]}, "charge_+2": {"change_in_formation_energy_meV": [224, 130, 0, 42, 56], "the_same_at_the_conduction_band_meV": [-183, -71, 0, -301, -611], "mean_distance_from_F_to_its_1_nearest_Si_Å": [1.846, 1.885, 1.79, 1.778, 1.766]}, "charge_+1": {"plane": ["(1 0 0)", "(1 0 0)", null, "(0 0 1)", "(0 0 1)"], "change_in_formation_energy_meV": [-176, -73, 0, -96, -196], "the_same_at_the_conduction_band_meV": [-380, -173, 0, -267, -529], "mean_distance_from_F_to_its_2_nearest_Si_Å": [1.755, 1.767, 1.78, 1.783, 1.787]}, "(+3/+2)_above_the_valence_band_eV": [0.936, 1.03, 1.102, 1.016, 0.932], "(+2/+1)_above_the_valence_band_eV": [0.803, 1.0, 1.203, 1.066, 0.952], "notes": ["At -2% and -1%, the two levels of the charge +2 are in reverse order, so it isn't stable at any Fermi level there."]}, "uniaxial_stress_along_[1 1 0]_unless_another_is_named": {"strain_%": [-1.0, 0.0, 1.0], "stress_GPa": [-5.02, 0.0, 4.76], "volume_change_per_unit_strain": 0.7, "band_gap_eV": [2.122, 2.224, 2.128], "rise_of_the_valence_top_beyond_its_mean_slope_meV": [70, 0, 40], "what_spin–orbit_coupling_would_add_to_that_rise_meV": [-5, 0, -4], "charge_+3": {"direction": ["[1 1 0]", null, "[1 -1 0]"], "change_in_formation_energy_meV": [238, 0, 57], "the_same_at_the_conduction_band_meV": [-66, 0, -230], "mean_distance_from_F_to_its_1_nearest_Si_Å": [1.913, 1.883, 1.867]}, "charge_+2": {"direction": ["[1 1 0]", null, "[1 -1 0]"], "change_in_formation_energy_meV": [154, 0, 22], "the_same_at_the_conduction_band_meV": [-50, 0, -169], "mean_distance_from_F_to_its_1_nearest_Si_Å": [1.899, 1.79, 1.787]}, "charge_+1": {"direction": ["[0 1 1]", null, "[1 1 0]"], "change_in_formation_energy_meV": [-45, 0, -55], "the_same_at_the_conduction_band_meV": [-146, 0, -151], "mean_distance_from_F_to_its_2_nearest_Si_Å": [1.779, 1.78, 1.782]}, "(+3/+2)_above_the_valence_band_eV": [1.017, 1.102, 1.067], "(+2/+1)_above_the_valence_band_eV": [1.005, 1.203, 1.126], "notes": ["At -1%, the two levels of the charge +2 are in reverse order, so it isn't stable at any Fermi level there."]}}, "run_times": ["HSE06 relaxation and search for lower states of the perfect supercell, in the DFT code (256 atoms): 37 s on one H200.", "HSE06 relaxation and search for lower states, in the DFT code, 4 runs (256 atoms): 39 to 64 s each on one H200.", "HSE06 relaxations and searches for lower states under strain of the perfect supercell, in the DFT code, 5 runs (256 atoms): 50 to 97 s each on one H200.", "HSE06 relaxations and searches for lower states under strain of the perfect supercell, in the DFT code (256 atoms): 57 s on one H100.", "HSE06 relaxations and searches for lower states under strain, in the DFT code, 3 runs (256 atoms): 236 to 244 s each on one H200.", "DD-r²SCAN relaxation and search for lower states of the perfect supercell, in the DFT code (256 atoms): 44 s on one H200.", "DD-r²SCAN relaxation and search for lower states, in the DFT code, 3 runs (256 atoms): 44 to 57 s each on one H200.", "r²SCAN relaxation and search for lower states of the perfect supercell, in the DFT code (256 atoms): 160 s on 8 vCPUs (AMD EPYC).", "r²SCAN relaxation and search for lower states, in the DFT code, 3 runs (256 atoms): 281 to 544 s each on 8 vCPUs (AMD EPYC)."]}